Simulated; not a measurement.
{"series": "Guests at the Σ7 (21-30)[0001] symmetric tilt boundary of Co (hcp)", "what_changes": "the guest", "about": "These values are gathered from the members' own records, and the series may have further members that aren't given here. A pair of members is compared in the methods that have both. The methods disagree on it if two put it in opposite orders, each by more than any stated margin, and it's otherwise too close to tell if one is within that margin. Signs are counted likewise. A percentage is null where the mean size is within the margin. Agreement between methods doesn't show that they're right.", "quantities": [{"quantity": "segregation energy, in eV: the guest's lowest form at the boundary less its lowest in the bulk, so negative where it's bound", "methods_and_checks": ["In our tests on 14 cases in metals, twice the area moved the lowest segregation energy by 0.04 eV on average (6% of the mean size, and at most 0.20 eV), and the change in the work of separation by 0.05 eV on average (5% of the mean size, and at most 0.39 eV). Harder searches on other potentials found a form over 0.05 eV lower, in the bulk or at the boundary, in none of 40 random cases, and on the faces in 1 of 40. This sort missed its lab check, of segregation energies in metals. Differences between guests' enthalpies in one metal were off by 0.43 eV, or 139% of their measured size. The median of three of our higher-energy boundaries stood for a polycrystal. Ours is the lowest site's energy at 0 K, while a measurement is made hot, and averages over many sites."], "members": [{"member": "H"}, {"member": "B"}, {"member": "C"}, {"member": "N"}, {"member": "Mg"}, {"member": "Si"}, {"member": "P"}, {"member": "S"}, {"member": "Ti"}, {"member": "Mn"}, {"member": "Ni"}, {"member": "Cu"}, {"member": "Mo"}, {"member": "Ru"}, {"member": "W"}]}, {"quantity": "change in the ideal work of separation, in eV for each guest, when the boundary is parted into two free faces, with the guest in its lowest form on or just under either face", "methods_and_checks": ["In our tests on 14 cases in metals, twice the area moved the lowest segregation energy by 0.04 eV on average (6% of the mean size, and at most 0.20 eV), and the change in the work of separation by 0.05 eV on average (5% of the mean size, and at most 0.39 eV). Harder searches on other potentials found a form over 0.05 eV lower, in the bulk or at the boundary, in none of 40 random cases, and on the faces in 1 of 40. This sort passed its lab check, of the sign of a guest's effect on cohesion in metals. Most of those measurements are loose, and the size of the change is unchecked."], "members": [{"member": "H"}, {"member": "B"}, {"member": "C"}, {"member": "N"}, {"member": "Mg"}, {"member": "Si"}, {"member": "P"}, {"member": "S"}, {"member": "Ti"}, {"member": "Ni"}, {"member": "Cu"}, {"member": "Mo"}, {"member": "Ru"}]}]}